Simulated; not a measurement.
{"material": "Pnma Ni₃B(010) on P6₃mc BeO(10-10)", "family": "metals on semiconductors and insulators", "design": {"substrate": "BeO", "film": "Ni3B", "fit": 1}, "method": "One abrupt interface between two stoichiometric slabs in vacuum, at 0 K, with the film strained to the substrate. Indices are on the axes of each space group's standard setting. Each crystal was relaxed beforehand in r²SCAN+rVV10 in VASP. The learned potential PET-MAD ranked its faces and endings, and with D3 chose the arrangement, and but for magnetic metals and some other magnets set the film's thinning and inner displacements and each slab's far face, which DFT holds as they are. r²SCAN+rVV10 in our DFT code (PAW, 480 eV, dipole correction) relaxed up to 6 Å on each side of the interface, and the same atoms of each slab alone, for up to three pairs of endings. The values are those of the pair with the highest work of separation less the cost of its two cuts, which is the potential's less what the bare slabs gain in DFT. Band edges are those of the unstrained bulk crystals in HSE06, plus any spin–orbit shift from r²SCAN in VASP, lined up by the atoms' potentials in each slab's middle, and followed to the interface along any field there.", "check_against_measurements": {"summary": "The barriers were compared with published measurements on 249 pairs, whatever face was measured and with a pair's two barriers related by its measured gap, and were 0.45 eV off for electrons and 0.53 for holes (root mean square), with the largest misses on wide gaps. Their differences between two substrates under one metal beat predicting none, though for electrons only narrowly without the gaps of over 5 eV, but those between two metals on one substrate didn't: they were 0.44 eV off against 0.38, though 70% of those measured at 0.2 eV or more had the right sign. The works were compared with those of 62 pairs, mostly from liquid drops on ceramics or glass and then raised by 28% (the median by which the solid metals' calculated surface energies exceed their liquids' measured surface tensions), and were 0.76 J/m² too high on average, most of all on nitrides, SiC and diamond, and their differences were worse than predicting none (1.04 against 0.54 J/m²). The dipole is unchecked. Where two metals' barriers were calculated to differ by 0.65 eV or more, the measured difference was typically a third of that, so a ranking of metals is the calculation's, and may not hold in real contacts. The 25 electron barriers that were calculated at 0.6 eV or less, with 1.5 eV or more for holes, were 0.5 eV too low on average. About a fifth of the library was added after this comparison: most of its magnets, ordered alloys and semimetals, every crystal of over 24 atoms, and those with Pr, Nd or a noble gas. Eleven electron barriers with those metals, seven of them Cr's, were then 0.77 eV off, or 0.43 without Cr on BN, which was 2.2 eV too low. Three more were stopped unfinished.", "properties": {"electron barrier": {"bar": "missed, with an error in a change of substrate of 0.63 eV, against a bar of 0.40 and 1.31 for predicting no change", "least_change_taken_as_resolved": "0.65 eV"}, "hole barrier": {"bar": "missed, with an error in a change of substrate of 0.80 eV, against a bar of 0.40 and 1.71 for predicting no change", "least_change_taken_as_resolved": "0.8 eV"}}, "failed": {"a barrier's change between two metals on one substrate": "an error of 0.44 eV, against a bar of 0.40 and 0.38 for predicting no change", "work of separation": "an error in a change of 1.04 J/m², against a bar of 0.45 and 0.54 for predicting no change"}}, "known_limit": "Against measurements of liquid metals on crystals with a gap, this method's works of separation did worse than predicting no change. They are those of ideal, clean faces, and can be many times the measured ones, above all on diamond, SiC and nitrides.", "warnings": ["Nothing tests how far the two crystals would react in time, or whether this interface could be grown. Other faces, endings or oxygen contents can give very different values."], "substrate": {"formula": "BeO", "space_group": "P6_3mc", "lattice_lengths_A": [2.689, 2.689, 4.366], "face": "(10-10)", "cells_in_the_ending": 1, "outer_planes_before_relaxing": "BeO, BeO at 0.8 Å, BeO at 2.3 Å", "on_the_relaxed_bare_face": "each element's outermost atom lies at a depth of 0.0 Å for O and 0.2 Å for Be", "hse06_gap_eV": 9.59, "r2scan_rvv10_gap_without_spin_orbit_coupling_eV": 8.51, "spin_orbit_coupling_included": false, "bare_ionisation_energy_eV": 8.48, "bare_electron_affinity_eV": -1.11}, "film": {"formula": "Ni3B", "space_group": "Pnma", "lattice_lengths_A": [5.139, 6.54, 4.328], "face": "(010)", "cells_in_the_ending": 1, "outer_planes_before_relaxing": "Ni₂, Ni₂B₂ at 1.2 Å, Ni₂ at 2.5 Å", "on_the_relaxed_bare_face": "each element's outermost atom lies at a depth of 0.0 Å for Ni and 1.1 Å for B", "note": "The lattice lengths are the unstrained crystal's, and the bare levels the strained film's.", "bare_work_function_eV": 4.3}, "fit": "1 cell of Ni₃B(010) on 2 of BeO(10-10), with [001] along [0001], in 23.5 Å² and 88 atoms; the film is strained by +4.6% and +0.9% in the plane and −2.6% along its normal", "values": {"electron_barrier_eV": 4.81, "hole_barrier_eV": 4.78, "work_of_separation_J_per_m2": 1.86, "shortest_distance_across_A": 1.93, "interface_dipole_eV": 0.6}, "standard_errors": {}, "definitions": {"electron_barrier_eV": "The substrate's conduction edge less the Fermi level.", "hole_barrier_eV": "The Fermi level less the substrate's valence edge.", "work_of_separation_J_per_m2": "The energy to part the interface into two relaxed slabs, with the film still strained.", "shortest_distance_across_A": "The shortest distance between an atom of the substrate and one of the film.", "interface_dipole_eV": "How far joining raises the film's levels against the substrate's, from where a common vacuum level puts them."}, "search": ["the learned potential PET-MAD, with D3's dispersion, relaxed 30 placings of 3 pairs of endings, and has a work of separation of 2.18 J/m² for this one", "BeO ends, before relaxing and in one cell of its face, in BeO, BeO at 0.8 Å, BeO at 2.3 Å", "Ni₃B ends, before relaxing and in one cell of its face, in Ni₂, Ni₂B₂ at 1.2 Å, Ni₂ at 2.5 Å"], "other_endings": ["in the same DFT with Ni₃B ending in Ni₂, Ni₂ at 0.8 Å, Ni₂B₂ at 2.0 Å, which ranks 0.11 J/m² behind: electron barrier 5.14 eV, hole barrier 4.45 eV, dipole +0.81 eV and work of separation 1.88 J/m², with a bare work function of 4.84 eV for Ni₃B and Ni–O nearest across (its joined cell's furthest atom, of Ni, moved 0.16 Å)", "in the same DFT with Ni₃B ending in Ni₂B₂, Ni₂ at 1.2 Å, Ni₂ at 2.0 Å, which ranks 0.81 J/m² behind: electron barrier 4.88 eV, hole barrier 4.71 eV, dipole +1.43 eV and work of separation 1.16 J/m², with a bare work function of 5.19 eV for Ni₃B and Ni–O nearest across (its joined cell's furthest atom, of B, moved 0.27 Å)"], "bonding": "shortest distance across 1.93 Å (Ni–O, the film's atom first); contacts within 1.17 times their covalent radii and 0.7 Å of both atoms' shortest: Ni–O 8.5 per nm² at 1.93–1.96 Å, Ni–Be 4.3 per nm² at 2.43 Å", "structure": {"cell_A": [[0.0, 4.366, 0.0], [-5.377, 0.0, 0.0], [0.0, 0.0, 43.2]], "symbols": "Be O Be O Be O Be O Be O Be O Be O Be O Be O Be O Be O Be O Be O Be O Be O Be O Be O Be O Be O Be O Be O Be O Be O Be O Be O Be O Be O Be O Ni Ni Ni Ni B B Ni Ni Ni Ni Ni Ni B B Ni Ni Ni Ni Ni Ni B B Ni Ni Ni Ni Ni Ni B B Ni Ni", "substrate_atoms": 56, "positions_from_the_learned_potential_A": [[-0.0, 4.23, 7.74], [-0.0, 2.74, 7.52], [-1.35, 2.2, 8.15], [-1.35, 0.54, 8.22], [-1.34, 4.35, 9.84], [-1.35, 2.72, 9.81], [-0.0, 2.19, 10.56], [-0.0, 0.54, 10.57], [-0.0, 4.37, 12.12], [-0.0, 2.72, 12.12], [-1.34, 2.18, 12.9], [-1.34, 0.53, 12.9], [-1.34, 4.37, 14.45], [-1.34, 2.72, 14.45], [-0.0, 2.18, 15.23], [-0.0, 0.53, 15.23], [-0.0, 4.37, 16.78], [-0.0, 2.72, 16.78], [-1.34, 2.18, 17.55], [-1.34, 0.53, 17.55], [-1.35, 0.0, 19.08], [-1.34, 2.72, 19.13], [-2.69, 2.17, 19.85], [-2.69, 0.54, 19.86], [-5.37, 0.01, 21.42], [-5.37, 2.74, 21.48], [-1.34, 2.15, 22.06], [-1.34, 0.59, 22.09], [-2.69, 4.23, 7.74], [-2.69, 2.74, 7.52], [-4.03, 2.2, 8.15], [-4.04, 0.54, 8.22], [-4.03, 4.35, 9.84], [-4.03, 2.72, 9.81], [-2.69, 2.19, 10.56], [-2.69, 0.54, 10.57], [-2.69, 4.37, 12.12], [-2.69, 2.72, 12.12], [-4.03, 2.18, 12.9], [-4.03, 0.53, 12.9], [-4.03, 4.37, 14.45], [-4.03, 2.72, 14.45], [-2.69, 2.18, 15.23], [-2.69, 0.53, 15.23], [-2.69, 4.37, 16.78], [-2.69, 2.72, 16.78], [-4.03, 2.18, 17.55], [-4.03, 0.53, 17.55], [-4.03, 0.0, 19.08], [-4.03, 2.72, 19.12], [-5.37, 2.17, 19.85], [-5.38, 0.54, 19.86], [-2.69, 0.01, 21.42], [-2.7, 2.73, 21.47], [-4.04, 2.13, 22.14], [-4.03, 0.56, 22.13], [-0.52, 2.84, 35.68], [-3.2, 2.02, 35.68], [-5.1, 0.74, 34.63], [-2.42, 4.11, 34.63], [-1.6, 1.61, 34.57], [-4.29, 3.24, 34.58], [-3.21, 1.99, 33.35], [-0.52, 2.87, 33.36], [-1.29, 0.69, 32.63], [-3.98, 4.17, 32.63], [-4.78, 1.88, 31.41], [-2.09, 2.97, 31.41], [-2.9, 1.08, 31.42], [-0.2, 3.78, 31.42], [-3.98, 4.17, 30.23], [-1.29, 0.68, 30.23], [-0.52, 2.87, 29.45], [-3.21, 1.99, 29.45], [-5.1, 0.79, 28.26], [-2.41, 4.07, 28.25], [-1.6, 1.6, 28.26], [-4.29, 3.27, 28.25], [-3.21, 1.98, 27.05], [-0.52, 2.88, 27.05], [-1.26, 0.7, 26.29], [-3.97, 4.16, 26.28], [-4.74, 1.99, 25.03], [-2.08, 2.91, 25.04], [-2.89, 1.07, 25.14], [-0.21, 3.8, 25.12], [-4.02, 4.28, 23.95], [-1.32, 0.65, 23.98]], "relaxed_positions_A": [[-0.0, 4.23, 7.74], [-0.0, 2.74, 7.52], [-1.35, 2.2, 8.15], [-1.35, 0.54, 8.22], [-1.34, 4.35, 9.84], [-1.35, 2.72, 9.81], [-0.0, 2.19, 10.56], [0.0, 0.54, 10.57], [0.0, 4.37, 12.12], [0.0, 2.72, 12.12], [-1.34, 2.18, 12.9], [-1.34, 0.53, 12.9], [-1.34, 4.37, 14.45], [-1.34, 2.72, 14.45], [0.0, 2.18, 15.23], [0.0, 0.53, 15.23], [0.0, 4.37, 16.78], [0.0, 2.72, 16.78], [-1.34, 2.18, 17.55], [-1.34, 0.53, 17.55], [-1.34, 0.0, 19.11], [-1.35, 2.72, 19.12], [-2.69, 2.17, 19.88], [-2.69, 0.53, 19.86], [-5.37, 0.01, 21.44], [-5.37, 2.73, 21.47], [-1.35, 2.15, 22.11], [-1.34, 0.59, 22.09], [-2.69, 4.23, 7.74], [-2.69, 2.74, 7.52], [-4.03, 2.2, 8.15], [-4.04, 0.54, 8.22], [-4.03, 4.35, 9.84], [-4.03, 2.72, 9.81], [-2.69, 2.19, 10.56], [-2.69, 0.54, 10.57], [-2.69, 4.37, 12.12], [-2.69, 2.72, 12.12], [-4.03, 2.18, 12.9], [-4.03, 0.53, 12.9], [-4.03, 4.37, 14.45], [-4.03, 2.72, 14.45], [-2.69, 2.18, 15.23], [-2.69, 0.53, 15.23], [-2.69, 4.37, 16.78], [-2.69, 2.72, 16.78], [-4.03, 2.18, 17.55], [-4.03, 0.53, 17.55], [-4.03, 0.0, 19.11], [-4.03, 2.72, 19.11], [-5.37, 2.18, 19.88], [-5.38, 0.53, 19.86], [-2.69, 0.01, 21.45], [-2.7, 2.73, 21.47], [-4.04, 2.13, 22.2], [-4.03, 0.56, 22.13], [-0.51, 2.83, 35.72], [-3.19, 2.01, 35.72], [-5.09, 0.74, 34.67], [-2.41, 4.11, 34.67], [-1.59, 1.6, 34.61], [-4.28, 3.24, 34.61], [-3.2, 1.98, 33.39], [-0.52, 2.87, 33.39], [-1.28, 0.68, 32.66], [-3.97, 4.16, 32.66], [-4.77, 1.87, 31.44], [-2.08, 2.97, 31.44], [-2.89, 1.08, 31.46], [-0.2, 3.77, 31.45], [-3.97, 4.16, 30.26], [-1.28, 0.68, 30.26], [-0.51, 2.87, 29.48], [-3.2, 1.99, 29.48], [-5.08, 0.79, 28.29], [-2.4, 4.07, 28.29], [-1.59, 1.6, 28.29], [-4.29, 3.25, 28.29], [-3.19, 1.99, 27.08], [-0.5, 2.87, 27.08], [-1.26, 0.68, 26.32], [-3.96, 4.17, 26.31], [-4.74, 1.99, 25.05], [-2.08, 2.91, 25.05], [-2.88, 1.07, 25.15], [-0.21, 3.79, 25.15], [-4.03, 4.26, 23.98], [-1.31, 0.64, 24.01]], "largest_force_eV_per_A": 0.056}, "run_times": ["structure search with the learned potential PET-MAD and D3 (88 atoms): 239 s on 16 vCPUs (AMD EPYC).", "r²SCAN+rVV10 potentials and edges of a bulk crystal in our DFT code (4 atoms): 3 s on 16 vCPUs (AMD EPYC).", "HSE06 band edges of a bulk crystal in our DFT code (4 atoms): 4 s on 16 vCPUs (AMD EPYC).", "r²SCAN+rVV10 relaxation of a slab in our DFT code, 7 runs (32 to 88 atoms): 32 to 238 s each on 16 vCPUs (AMD EPYC, Intel Xeon).", "r²SCAN+rVV10 single point of a slab in our DFT code, 7 runs (32 to 88 atoms): 34 to 143 s each on 16 vCPUs (Intel Xeon)."]}